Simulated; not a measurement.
{"formula": "Fr2PuO5", "space_group": "P4/mmm", "property": "Bader charges", "method": {"name": "r²SCAN+U (U = 1 eV on Pu), with Bader's analysis of the density", "program": "our DFT code", "known_error": "In our tests on over 100 crystals, our DFT code's and VASP's mean charges of an element differed by 0.01 e in the median, and by about 0.3 e at most, in perchlorates, where our DFT code's match a calculation with all the electrons."}, "notes": ["Sites are numbered by element in the order of the structure's list, and are given only where an element's atoms differ by 0.05 e or more.", "A Bader charge is not an oxidation state: in a salt it's usually smaller, and in an alloy it also counts how the atoms share the space.", "Our own script averages the atoms' charges, and gives any maximum of the density on a bond between two like atoms of a non-metal or metalloid to those atoms.", "Electrons between the atoms, as in an electride, count as an atom's unless the density has a maximum there.", "The values leave out spin–orbit coupling.", "The remaining notes are on the crystal's structure and ground state.", "Nearly all the compounds of Fr from which the hull is built are copies of like elements' compounds, so a missing competing phase is likelier than usual.", "r²SCAN+U can choose the wrong magnetic order, or give one to a crystal that really has none."], "caution": "The crystal's structure or ground state is in some doubt; see the notes after the results.", "values": {"mean_charges_e": {"Fr": 0.92, "Pu": 2.76, "O": -0.92}, "charges_of_unlike_sites_e": {"O1": -0.99, "O2": -0.9}, "mean_basin_volumes_Å3": {"Fr": 40.1, "Pu": 12.6, "O": 16.7}}, "structure": {"cell": {"a": 6.79, "c": 4.389}, "sites": [["Fr", "2e", 0, 0.5, 0.5], ["Pu", "1a", 0, 0, 0], ["O", "1b", 0, 0, 0.5], ["O", "4j", 0.194, 0.194, 0]], "relaxed_in": "r²SCAN+U (U = 1 eV on Pu)", "starting_structure": "a guess, made by putting other elements into another crystal's structure, with its cell estimated from like compounds, by learned potentials and a fit to DFT's volumes"}, "ground_state": {"method": "r²SCAN+U", "program": "our DFT code", "energy_above_hull_meV_per_atom": 89, "magnetic_order": "antiferromagnetic", "kind_of_order_is_decided_in_this_method": false}, "notes_on_the_results": {"notes": ["The basins leave out 13% of the cell, where the density is under 0.001 electrons per bohr³.", "The remaining notes are on the crystal's structure and ground state.", "The ground state's moments on plutonium are the spins alone, without the orbital moments that spin–orbit coupling brings. The real moments on plutonium, and their order, may be quite different, or they may vanish.", "The magnetic order is undecided, since the lowest states are too close to rank with confidence.", "The crystal comes out as a metal with its U, which suits insulators: a U favours moments, and an order of charges or orbitals that would open a gap can be missed.", "Spin–orbit coupling takes the ground state's density of states at the Fermi level from 0.48 to 0.31 per eV per atom."]}, "run_times": {"this_property": ["Our DFT code, r²SCAN+U single point with Bader charges (16 atoms, 216 k-points, spin-polarised): 56 s on 16 vCPUs (Intel Xeon)."]}}